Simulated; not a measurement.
{"property": "local vibrational modes of a defect", "host": "α-Al₂O₃", "formula": "Al2O3", "defect": "C on a site of O paired with Si on a site of Al", "symbol": "C_O–Si_Al", "charge": "0", "space_group_of_the_host": "R-3c", "series": ["Local modes of C on a site of O paired with another defect, in α-Al₂O₃", "Local modes of C_O–Si_Al in α-Al₂O₃, by charge", "Local modes of C_O–Si_Al(0) across hosts"], "method": "Every value is calculated by DFT, and not measured, in the plane-wave PAW program VASP 6.6.1, and is in the meta-GGA r²SCAN unless it's under another method's name. The cell has 80 sites, on the lattice of r²SCAN in our DFT code, with one mean-value k-point, a cutoff of 500 eV and the PAW files Al, C_GW_new, O_GW_new and Si. Each run began with a rough one in PBEsol. The form and spin that it starts from were the lowest at this charge in HSE06, in a search of many sites, shapes and spins in our DFT code, on an earlier build, in which this charge is stable for some Fermi levels. That leaves out states whose carrier spreads into the host's bands. Such a search misses a lower form in about 4% of cases. r²SCAN relaxed that start, and moved each light atom (Si#2 and C#1) by ±0.02 Å along three axes. The other force constants began as the perfect supercell's in r²SCAN, with guessed springs for new bonds. Those that a local mode needs were then calculated, by further moves along it, until at least 95% of it lay along calculated moves. That analysis is by our own code. To compare methods, the screened hybrid HSE06 and the GGAs PBEsol and RPBE were each set to relax the defect in that cell, and to move it there along the highest of those modes, up to three (only the highest of a degenerate set), allowing for a small change in their shape. All keep that one lattice. Each method's own would change its values. There is no dispersion term, spin–orbit coupling, temperature or zero-point expansion of the lattice.", "lab_check": "For modes of heavier atoms, r²SCAN passed a check against 45 measured lines in semiconductors, with none in an oxide. It found no mode for one. Its harmonic values of the rest were 2.0% off on average and 9% at worst, and its changes between defects in one host were 8% off, with the right sign in 269 of the 270 that were over 3%. HSE06 was about 2% off, and PBEsol and RPBE 3 to 4% too low. Over both H and heavier atoms, 45 isotope shifts were 4.6% off. Most of the measured lines were read in abstracts, reviews and tables, and no mode in a gap of the host's bands was among them.", "known_error": "In 95 defects in oxides, nitrides and other crystals with wide gaps, a cell of about twice this size changed local modes by 0.5% on average and 2.6% at most, but for one that relaxed otherwise. A 2×2×2 k-mesh changed those of about 120 defects by 0.2% on average and 3% at most. Harder PAW files at 950 eV changed 115 defects' modes by 0.5% on average and 7% at most. Moving every atom changed three defects' by at most 0.2%. A mode near a band's edge can count as local in one cell and not in another, and one can be missed if it's weakly localised, above all in a gap, or if it lies mostly on a displaced neighbour. Under 1,000 cm⁻¹ HSE06's values, which come from its forces, are now and then rough. ", "definitions": "A local mode here lies outside the perfect crystal's phonon bands (over 1% above their top, or in a gap and 2.5% clear of them), and has at least 30% of its kinetic energy on the light atoms and their neighbours. The defect's other atoms may have modes of their own, which are given apart, and only where they were calculated and lie over 2% above the bands. The point group is that of the atoms within about 3 Å of the defect, to 0.05 Å. Modes that it makes degenerate are given as one, at their mean, since the cell's shape and its k-points can split them, and can lower the point group too. Wavenumbers are harmonic unless they're called anharmonic, and are for each element's commonest isotope. Whether a mode shows in infrared absorption or Raman scattering isn't calculated. A light atom's force constants and own wavenumbers are with every other atom held, along its three principal axes, and aren't lines of a spectrum. Its quartiles are those of the wavenumbers among which its kinetic energy along that axis is shared once all atoms move. Inside the host's bands these are rough, since they rest mostly on the perfect crystal's force constants, and are no sharp lines. A small v is a vacancy.", "structure_in_r²SCAN": {"shape": "One C lies on a 4-fold site of O, with 1 Si at 1.79 Å and 3 Al at 1.92 to 2.03 Å. One Si lies on a 6-fold site of Al, with 1 C at 1.79 Å and 5 O at 1.79 to 2.00 Å. Those two atoms are 1.79 Å apart.", "point_group": "C1", "atoms_Å": {"C#1": "0.000 0.000 0.000", "Si#2": "0.711 -1.420 -0.827", "O#3": "-0.148 -2.772 -0.025", "O#4": "2.314 -1.506 -0.014", "O#5": "1.418 -2.620 -2.073", "Al#6": "-1.691 -0.036 0.902", "O#7": "-0.712 -1.416 -2.138", "O#8": "1.476 -0.165 -2.176", "Al#9": "0.771 1.337 -1.264", "Al#10": "0.664 1.385 1.335"}, "largest_force_left_eV/Å": 0.002}, "electrons_in_r²SCAN": {"net_spin_μB": 1, "moments_in_the_atoms'_spheres_μB": {"C#1": 0.43}, "least_gap_within_one_spin_at_the_k_point_eV": 2.25, "energies_of_other_net_spins_above_it_unrelaxed_eV": {"3 μB": 6.33}}, "top_of_the_host's_phonon_bands_in_r²SCAN": "877 cm⁻¹, from the force constants of a perfect cell of 190 sites. Those lack the long-range field of the longest longitudinal optical waves, which may lie higher, or in a gap. Without that field a gap among the optical bands can also close, and a mode in it then isn't listed.", "local_modes": [{"r²SCAN_wavenumber_cm⁻¹": 1007, "degeneracy": 1, "lies": "15% above the host's phonon bands", "motion": "It mainly stretches Si#2–C#1.", "shares_of_its_kinetic_energy": {"C#1": 0.78, "Si#2": 0.13, "Al#6": 0.02}, "moves_for_a_longest_of_1": {"C#1": "-0.53 0.61 0.59", "Si#2": "0.11 -0.20 -0.13", "Al#6": "0.10 -0.01 -0.06", "O#8": "0.06 0.01 -0.07"}, "changes_of_bonds_with_those_moves": {"C#1–Si#2": 1.23, "Si#2–O#5": -0.24, "C#1–Al#6": -0.85, "C#1–Al#9": 0.19, "C#1–Al#10": -0.67}, "direction_of_C#1's_move": "54° from the c axis", "isotopes_in_r²SCAN": [{"change": "³⁰Si in place of ²⁸Si at Si#2", "wavenumber_cm⁻¹": 1002, "shift_cm⁻¹": -4.2}, {"change": "¹³C in place of ¹²C at C#1", "wavenumber_cm⁻¹": 976, "shift_cm⁻¹": -30.3}], "by_method_cm⁻¹": {"r²SCAN": 1007, "HSE06": 1003, "PBEsol": 996, "RPBE": 1009}, "methods'_range_as_%_of_their_mean": 1.3}], "light_atoms_in_r²SCAN": [{"atom": "Si#2", "neighbours_Å": {"C#1": 1.791, "O#3": 1.792, "O#4": 1.8, "O#5": 1.868, "O#7": 1.935, "O#8": 1.995}, "principal_axes": [{"axis": "-0.39 0.80 0.45", "force_constant_eV/Å²": 37.3, "own_wavenumber_cm⁻¹": 602, "quartiles_cm⁻¹": [360, 520, 690]}, {"axis": "0.91 0.40 0.09", "force_constant_eV/Å²": 22.1, "own_wavenumber_cm⁻¹": 463, "quartiles_cm⁻¹": [270, 390, 550]}, {"axis": "0.11 -0.44 0.89", "force_constant_eV/Å²": 18.6, "own_wavenumber_cm⁻¹": 426, "quartiles_cm⁻¹": [240, 330, 500]}]}, {"atom": "C#1", "neighbours_Å": {"Si#2": 1.791, "Al#6": 1.917, "Al#9": 1.996, "Al#10": 2.034}, "principal_axes": [{"axis": "0.54 -0.60 -0.59", "force_constant_eV/Å²": 37.3, "own_wavenumber_cm⁻¹": 919, "quartiles_cm⁻¹": [1010, 1010, 1010]}, {"axis": "-0.63 -0.75 0.20", "force_constant_eV/Å²": 25.7, "own_wavenumber_cm⁻¹": 763, "quartiles_cm⁻¹": [700, 800, 870]}, {"axis": "0.56 -0.27 0.78", "force_constant_eV/Å²": 13.5, "own_wavenumber_cm⁻¹": 553, "quartiles_cm⁻¹": [460, 530, 650]}]}], "bonds_by_method_Å": {"C#1–Si#2": {"r²SCAN": 1.791, "HSE06": 1.795, "PBEsol": 1.792, "RPBE": 1.79}}, "host_crystal": {"primitive_cell_Å": ["-4.7596 0.0000 0.0000", "2.3798 -4.1219 0.0000", "-2.3798 1.3740 4.3321"], "supercell_matrices": {"80 sites": [[-2, -2, 0], [-2, 0, 0], [0, 0, -2]]}}, "run_times": ["r²SCAN relaxation, force constants and local modes, in VASP, in the small cell (80 atoms): 2,624 s on 16 vCPUs (AMD EPYC).", "HSE06 relaxation and displacements, in VASP, in the small cell (80 atoms): 1,582 s on 32 vCPUs (Intel Xeon).", "PBEsol relaxation and displacements, in VASP, in the small cell (80 atoms): 220 s on 16 vCPUs (Intel Xeon).", "RPBE relaxation and displacements, in VASP, in the small cell (80 atoms): 224 s on 16 vCPUs (Intel Xeon).", "r²SCAN single point at another spin, in VASP, in the small cell (80 atoms): 76 s on 16 vCPUs (Intel Xeon)."]}